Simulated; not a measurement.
{"title": "Ordered monolayers of R–COOH (R = 1H,1H,2H,2H-perfluorodecyl) on bare RuAl(110)", "method": "Plane-wave PAW DFT in VASP 6.6.1, at 0 K with no vibrations. rev-vdW-DF2 relaxed the structures, and r²SCAN+rVV10, optB88-vdW and BEEF-vdW are single points on those. The three vdW-DFs use VASP's recommended PAW datasets at 500 eV, and r²SCAN+rVV10 harder ones at 600 eV. The single points have real-space projectors, a dipole correction and on a metal a finer mesh of k-points than the relaxations. Smearing is Gaussian, of 0.15 eV on a metal and otherwise 0.03, and energies are extrapolated to none. At each density, rigid molecules with extended chains were packed from random starts, the learned potential PET-MAD-S with D3 relaxed and varied the best of those, and DFT relaxed the lowest few. The free molecule is the lowest of up to four conformers, with its chain extended.", "known_errors": "This kind of calculation missed our marks against measured monolayers, each of which was compared at its measured density, or else at the one with the lowest energy per molecule. For 33 layers the change of work function was off by 0.5 to 0.6 eV (69 to 87%, by the functional), mostly too negative, which is about as poor as guessing one value. Only 8 of those were measured from a clean face, and there rev-vdW-DF2 was off by 0.4 eV (56%). The tilts of 22 were off by 23° (109%), mostly too large. The thicknesses of 13 were off by 18%, and the densities of 18 by 19%, both mostly too small. The energies are unchecked. A second, harder search of 55 random layers found a packing over 0.1 eV lower for 3 of them, by up to 0.3 eV (16%). It moved their changes of work function, which depend strongly on the packing, by about 0.14 eV (12%) on average, and by up to 1.6 eV. Finer k-points moved 16 layers' energies by at most 0.02 eV (0.3% on average). The layer is a perfect crystal with at most three molecules in its cell, on a flat face. So small a cell can space the heads unevenly, which overstates a layer's crowding. A real layer has disordered chains, domains and pinholes, and may rebuild the face, as thiolates do on Cu, Ag and Au by binding adatoms. The search started from the stated form of the head, with acidic protons free to move, so another form may be lower. No barrier to forming the layer, or to its falling apart, was calculated. The energies leave out the entropy that a gas loses on binding, and any solvent, so they don't by themselves say which density forms. ", "face": {"name": "bare RuAl(110)", "made": "The slab was cut from the bulk crystal, with 4 atomic layers. The lowest 2 are held at the bulk's places. It keeps the lattice constants of r²SCAN+rVV10, and was relaxed again in each layer's own cell.", "caveat": "In r²SCAN+rVV10 this slab is slightly lower with weak magnetic moments, which may be an artefact of the functional."}, "molecule": {"formula": "C₁₁H₅F₁₇O₂", "smiles": "OC(=O)CCC(F)(F)C(F)(F)C(F)(F)C(F)(F)C(F)(F)C(F)(F)C(F)(F)C(F)(F)F", "R": "1H,1H,2H,2H-perfluorodecyl"}, "equation": "R–COOH → RCOO* + ½ H₂", "notation": "* marks what is on the face, and a negative energy is downhill from the clean face and the gas. A tilt is from the face's normal, and the thickness runs from the clean face's highest atom to each molecule's highest, both other than H, and is averaged over the cell's molecules. The change of work function is that of the vacuum level over the face, against that under the slab.", "layers": [{"molecules_per_nm²": 3.19, "area_per_molecule_Å²": 31.3, "molecules_in_the_cell": 2, "k_points": "4×8", "energy_of_the_equation_per_molecule_eV": {"rev-vdW-DF2": -1.94, "r²SCAN+rVV10": -2.13, "optB88-vdW": -2.46, "BEEF-vdW": -1.9}, "energy_per_area_in_rev-vdW-DF2_eV_per_nm²": -6.2, "change_of_work_function_eV": {"rev-vdW-DF2": 0.89, "r²SCAN+rVV10": 0.9, "optB88-vdW": 0.94, "BEEF-vdW": 1.05}, "work_function_of_the_clean_slab_eV": {"rev-vdW-DF2": 4.97, "r²SCAN+rVV10": 4.82, "optB88-vdW": 4.92, "BEEF-vdW": 4.91}, "tilt_of_each_tail_degrees": [34, 38], "thickness_Å": 14.7, "gauche_bonds_within_the_cell's_tails": 0, "each_molecule's_bonds_to_the_face_Å": ["O–Ru 2.11, O–Ru 2.11", "O–Ru 2.11, O–Ru 2.12"], "packings_relaxed_with_the_potential": 80, "DFT's_other_packings_above_it_eV_per_molecule": [0.03, 0.06]}, {"molecules_per_nm²": 2.66, "area_per_molecule_Å²": 37.6, "molecules_in_the_cell": 1, "k_points": "6×8", "energy_of_the_equation_per_molecule_eV": {"rev-vdW-DF2": -2.02, "r²SCAN+rVV10": -2.22, "optB88-vdW": -2.54, "BEEF-vdW": -1.91}, "energy_per_area_in_rev-vdW-DF2_eV_per_nm²": -5.4, "change_of_work_function_eV": {"rev-vdW-DF2": -0.51, "r²SCAN+rVV10": -0.51, "optB88-vdW": -0.47, "BEEF-vdW": -0.38}, "work_function_of_the_clean_slab_eV": {"rev-vdW-DF2": 4.94, "r²SCAN+rVV10": 4.81, "optB88-vdW": 4.91, "BEEF-vdW": 4.91}, "tilt_of_each_tail_degrees": [48], "thickness_Å": 12.5, "gauche_bonds_within_the_cell's_tails": 1, "each_molecule's_bonds_to_the_face_Å": ["O–Ru 2.11, O–Ru 2.11"], "packings_relaxed_with_the_potential": 77, "DFT's_other_packings_above_it_eV_per_molecule": [0.17, 0.25]}, {"molecules_per_nm²": 2.28, "area_per_molecule_Å²": 43.9, "molecules_in_the_cell": 2, "k_points": "4×5", "energy_of_the_equation_per_molecule_eV": {"rev-vdW-DF2": -1.92, "r²SCAN+rVV10": -2.08, "optB88-vdW": -2.46, "BEEF-vdW": -1.82}, "energy_per_area_in_rev-vdW-DF2_eV_per_nm²": -4.4, "change_of_work_function_eV": {"rev-vdW-DF2": -0.45, "r²SCAN+rVV10": -0.5, "optB88-vdW": -0.43, "BEEF-vdW": -0.37}, "work_function_of_the_clean_slab_eV": {"rev-vdW-DF2": 4.95, "r²SCAN+rVV10": 4.82, "optB88-vdW": 4.93, "BEEF-vdW": 4.92}, "tilt_of_each_tail_degrees": [55, 58], "thickness_Å": 11.0, "gauche_bonds_within_the_cell's_tails": 1, "each_molecule's_bonds_to_the_face_Å": ["O–Al 1.90, O–Ru 2.13", "O–Al 1.88, O–Ru 2.16"], "packings_relaxed_with_the_potential": 80, "DFT's_other_packings_above_it_eV_per_molecule": [0.0, 0.04]}], "between_the_densities": {"molecules_per_nm²_with_the_lowest_energy_per_molecule": {"rev-vdW-DF2": 2.66, "r²SCAN+rVV10": 2.66, "optB88-vdW": 2.66, "BEEF-vdW": 2.66}, "one_density_is_within_0.05_eV_of_the_lowest_in_every_method": true, "energy_of_each_added_molecule_eV": {"from 2.28 to 2.66 per nm²": {"rev-vdW-DF2": -2.6, "r²SCAN+rVV10": -3.1, "optB88-vdW": -3.0, "BEEF-vdW": -2.4}, "from 2.66 to 3.19 per nm²": {"rev-vdW-DF2": -1.6, "r²SCAN+rVV10": -1.7, "optB88-vdW": -2.1, "BEEF-vdW": -1.9}}, "note": "An added molecule's energy is a small difference between two layers, which magnifies their errors several times."}, "structure_of_one_layer": {"molecules_per_nm²": 3.19, "cell_Å": [[-8.93, 8.42, 0.0], [-2.977, -4.21, 0.0], [0.0, 0.0, 42.0]], "atoms_Å": ["Ru -2.98 2.10 1.00 held", "Al -4.47 4.21 1.00 held", "Ru -5.95 4.21 3.10 held", "Al -7.44 2.10 3.10 held", "Ru -8.92 2.12 5.21", "Al -7.42 4.22 5.24", "Ru -8.86 4.23 7.37", "Al -7.42 6.39 7.29", "Ru -8.93 6.31 1.00 held", "Al -1.49 0.00 1.00 held", "Ru -2.98 0.00 3.10 held", "Al -4.47 -2.10 3.10 held", "Ru -2.99 2.10 5.21", "Al -4.45 -0.00 5.19", "Ru -5.95 0.00 7.25", "Al -4.47 2.11 7.34", "Ru -2.98 -2.10 1.00 held", "Al -4.47 0.00 1.00 held", "Ru -5.95 0.00 3.10 held", "Al -4.47 2.10 3.10 held", "Ru -5.95 2.11 5.21", "Al -4.48 4.21 5.19", "Ru -5.97 4.22 7.45", "Al -7.43 2.07 7.29", "Ru -8.93 2.10 1.00 held", "Al -10.42 4.21 1.00 held", "Ru 0.00 0.00 3.10 held", "Al -1.49 -2.10 3.10 held", "Ru -2.98 -2.12 5.21", "Al -1.51 -0.01 5.24", "Ru -2.97 -0.00 7.43", "Al -4.47 -2.06 7.27", "Ru -5.95 2.10 1.00 held", "Al -7.44 4.21 1.00 held", "Ru -8.93 4.21 3.10 held", "Al -7.44 6.31 3.10 held", "Ru -8.93 6.31 5.22", "Al -10.42 4.21 5.23", "Ru -3.05 -4.22 7.38", "Al -1.51 -2.17 7.29", "O -6.34 4.22 9.53", "C -7.49 4.20 10.08", "O -8.61 4.21 9.47", "C -7.52 4.13 11.59", "C -8.81 4.72 12.18", "C -8.77 4.70 13.69", "F -7.66 5.38 14.14", "F -8.66 3.40 14.14", "C -10.04 5.33 14.35", "F -10.26 6.55 13.75", "F -11.10 4.51 14.06", "C -9.95 5.56 15.90", "F -9.62 4.37 16.49", "F -8.96 6.47 16.12", "C -11.27 6.09 16.57", "F -11.66 7.24 15.94", "F -12.24 5.14 16.40", "C -11.14 6.39 18.10", "F -10.91 5.21 18.75", "F -10.08 7.23 18.31", "C -12.40 7.07 18.75", "F -12.44 8.37 18.35", "F -13.54 6.44 18.32", "C -12.39 7.02 20.32", "F -12.76 5.77 20.72", "F -11.12 7.26 20.78", "C -13.34 8.05 21.00", "F -12.91 9.31 20.82", "F -13.38 7.79 22.33", "F -14.59 7.93 20.50", "H -6.63 4.64 11.98", "H -7.42 3.07 11.88", "H -9.69 4.17 11.83", "H -8.92 5.77 11.85", "O -0.33 0.13 9.48", "C -1.46 0.28 10.06", "O -2.61 0.13 9.51", "C -1.44 0.72 11.50", "C -2.73 1.41 11.94", "C -2.57 1.98 13.33", "F -1.57 2.94 13.33", "F -2.17 0.99 14.20", "C -3.86 2.65 13.91", "F -4.08 3.81 13.22", "F -4.93 1.82 13.68", "C -3.79 2.93 15.46", "F -3.84 1.73 16.09", "F -2.60 3.55 15.73", "C -4.95 3.83 16.03", "F -4.88 5.06 15.43", "F -6.14 3.24 15.71", "C -4.88 4.05 17.59", "F -4.76 2.84 18.21", "F -3.76 4.79 17.86", "C -6.13 4.78 18.20", "F -6.32 5.95 17.52", "F -7.22 3.98 18.02", "C -6.01 5.11 19.73", "F -5.75 3.96 20.42", "F -4.98 5.98 19.93", "C -7.29 5.75 20.36", "F -7.60 6.91 19.75", "F -7.03 6.00 21.67", "F -8.35 4.91 20.29", "H -0.57 1.38 11.63", "H -1.25 -0.17 12.14", "H -3.58 0.71 11.93", "H -2.98 2.24 11.25"]}, "run_times": ["rev-vdW-DF2 relaxation of a molecule in VASP, with the learned potential PET-MAD-S choosing the steps, 2 runs (35 atoms): 858 to 1,319 s each on 32 vCPUs (AMD EPYC).", "single points of a molecule in VASP, in rev-vdW-DF2, optB88-vdW, BEEF-vdW (35 atoms): 770 s on 32 vCPUs (Intel Xeon).", "single points of a molecule in VASP, in r²SCAN+rVV10 (35 atoms): 726 s on 32 vCPUs (AMD EPYC).", "rev-vdW-DF2 relaxation of a molecule in VASP, with the learned potential PET-MAD-S choosing the steps (2 atoms): 160 s on 8 vCPUs (AMD EPYC).", "single points of a molecule in VASP, in rev-vdW-DF2, optB88-vdW, BEEF-vdW (2 atoms): 206 s on 8 vCPUs (AMD EPYC).", "single points of a molecule in VASP, in r²SCAN+rVV10 (2 atoms): 183 s on 8 vCPUs (AMD EPYC).", "search over packings with the learned potential PET-MAD-S and D3, 2 runs (108 to 124 atoms): 895 to 1,078 s each on 32 vCPUs (AMD EPYC, Intel Xeon).", "rev-vdW-DF2 relaxation in VASP, with the learned potential PET-MAD-S choosing the steps, 11 runs (56 to 124 atoms): 2,002 to 14,910 s each on 32 vCPUs (AMD EPYC, Intel Xeon).", "rev-vdW-DF2 relaxation in VASP, with the learned potential PET-MAD-S choosing the steps, 5 runs (24 to 40 atoms): 867 to 2,120 s each on 16 vCPUs (AMD EPYC, Intel Xeon).", "single points in VASP, in rev-vdW-DF2, optB88-vdW, BEEF-vdW, 5 runs (56 to 124 atoms): 2,762 to 9,612 s each on 32 vCPUs (AMD EPYC, Intel Xeon).", "single points in VASP, in rev-vdW-DF2, optB88-vdW, BEEF-vdW, 3 runs (24 to 40 atoms): 1,826 to 2,850 s each on 16 vCPUs (AMD EPYC, Intel Xeon).", "single points in VASP, in r²SCAN+rVV10, 6 runs (24 to 124 atoms): 2,411 to 14,733 s each on 32 vCPUs (AMD EPYC).", "single points in VASP, in rev-vdW-DF2, with spin, 3 runs (58 to 124 atoms): 1,663 to 4,691 s each on 32 vCPUs (AMD EPYC).", "search over packings with the learned potential PET-MAD-S and D3 (58 atoms): 368 s on 16 vCPUs (AMD EPYC)."]}